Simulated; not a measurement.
{"formula": "RaGdAgSe3", "space_group": "Cmcm", "property": "magnetic ordering temperature, exchange couplings and magnons", "method": {"name": "r²SCAN+rVV10 fit to collinear orders' energies, with a classical Monte Carlo", "program": "The DFT code and UppASD 6.0.2", "known_error": "Our tests had too few crystals with such spins to give its error."}, "notes": ["The couplings are from the energies of collinear orders, with the relaxed crystal held. 17 runs were made, in cells of up to 36 atoms. The k-meshes have 40 to 96 points.", "The Curie–Weiss temperature is much rougher than an ordering temperature, and can have the wrong sign where couplings compete.", "A coupling's neighbours are the number of such pairs that an atom of its first site has, on average.", "With the same couplings, quantum spins S would have mean-field and Curie–Weiss temperatures (S + 1)/S times as large as these classical ones.", "The model leaves out the spins' dipolar energy, which matters where they order at a few kelvin.", "The values leave out spin–orbit coupling.", "The remaining notes are on the crystal's structure and ground state.", "Nearly all the compounds of Ra from which the hull is built are copies of like elements' compounds, so a missing competing phase is likelier than usual.", "The gap in r²SCAN+rVV10 is typically 20 to 30% too narrow, by our tests.", "r²SCAN+rVV10 can choose the wrong magnetic order, or give one to a crystal that really has none."], "caution": "Some of these results are doubtful; see the notes after them.", "values": {"neel_temperature_K": null, "mean_field_temperature_K": 2.4, "curie_weiss_temperature_K": -3.8, "model_keeps_the_order": true, "magnon_bandwidth_meV": 0.22, "fastest_magnon_speed_km_per_s": 0.14, "mean_spins_with_what_they_induce_μB": {"Gd": 7.0}, "chief_couplings": [{"pair": "Gd–Gd", "distance_Å": 4.31, "neighbours": 2, "spins": "opposed", "J_meV": -0.29}, {"pair": "Gd–Gd", "distance_Å": 5.39, "neighbours": 2, "spins": "parallel", "J_meV": -0.07}, {"pair": "Gd–Gd", "distance_Å": 6.91, "neighbours": 4, "spins": "opposed", "J_meV": -0.05}, {"pair": "Gd–Gd", "distance_Å": 7.51, "neighbours": 4, "spins": "half opposed", "J_meV": -0.01}, {"pair": "Gd–Gd", "distance_Å": 8.62, "neighbours": 2, "spins": "parallel", "J_meV": -0.01}]}, "structure": {"cell": {"a": 4.312, "b": 14.391, "c": 10.788}, "sites": [["Ag", "4c", 0, 0.4673, 0.25], ["Ra", "4c", 0, 0.7487, 0.25], ["Gd", "4a", 0, 0, 0], ["Se", "4c", 0, 0.0741, 0.25], ["Se", "8f", 0, 0.3652, 0.049]], "relaxed_in": "r²SCAN+rVV10", "starting_structure": "a guess, made by putting other elements into another crystal's structure, with its cell estimated from like compounds, by learned potentials and a fit to DFT's volumes"}, "ground_state": {"method": "r²SCAN+rVV10", "program": "dft", "energy_above_hull_meV_per_atom": 0, "magnetic_order": "antiferromagnetic"}, "notes_on_the_results": {"notes": ["They are fitted to E = −Σ J e·e over pairs of unit vectors, so a positive J favours parallel spins. There are 5 couplings, out to 8.6 Å, which take in those of longer bonds. The fit misses the energies by 0.00 meV per spin, where those energies span 0.81 meV per spin.", "All of one atom's couplings add up to: Gd +0.62 meV. In such a sum each counts as positive where it favours this order. In the model, parallel spins lie 0.80 meV per spin above this order, with the structure held.", "This order isn't quite stable in the model, but cooling it in UppASD finds nothing that is lower by a thousandth of its energy.", "In a classical Monte Carlo (UppASD) it orders at 0.50 K, against 2.4 K in mean field. In one direction the order has next to no stiffness, so the Monte Carlo's figure depends much on the shape of the sample that was simulated, and isn't given as a value.", "The magnons are from linear spin-wave theory without anisotropy. The long waves' speed in the slowest direction couldn't be settled."]}, "run_times": {"this_property": ["r²SCAN+rVV10 single point, 15 runs (spin-polarised): from 3.2 min (24 atoms, 48 k-points) to 28 min (36 atoms, 40 k-points) on 16 vCPUs (Intel Xeon), summing to 2.3 h.", "r²SCAN+rVV10 single point, 2 runs (12 atoms, 96 k-points, spin-polarised): 4.5 to 5.0 min each on 4 vCPUs (Intel Xeon).", "UppASD, classical Heisenberg Monte Carlo temperature scan with the model's ground state and spin waves (4 spins and 28 couplings per cell, supercells of some thousands of spins): 42 s on 16 vCPUs (Intel Xeon).", "Together these used 38 vCPU-hours."]}}